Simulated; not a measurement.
{"material": "I-4 ZnAl₂Te₄(100) on Pnnm In₄Se₃(010)", "family": "junctions of semiconductors and insulators", "design": {"substrate": "In4Se3", "film": "ZnAl2Te4", "fit": 1}, "method": "One abrupt interface between two stoichiometric slabs in vacuum, at 0 K, with the film strained to the substrate. Indices are on the axes of each space group's standard setting. Each crystal was relaxed beforehand in r²SCAN+rVV10 in VASP. The learned potential PET-MAD ranked its faces and endings, and with D3 chose the arrangement, and but for magnetic metals and some other magnets set the film's thinning and inner displacements and each slab's far face, which DFT holds as they are. r²SCAN+rVV10 in our DFT code (PAW, 480 eV, dipole correction) relaxed up to 6 Å on each side of the interface, and the same atoms of each slab alone, for up to three pairs of endings. The values are those of the pair with the highest work of separation less the cost of its two cuts, which is the potential's less what the bare slabs gain in DFT. Band edges are those of the unstrained bulk crystals in HSE06, plus any spin–orbit shift from r²SCAN in VASP, lined up by the atoms' potentials in each slab's middle, and followed to the interface along any field there.", "check_against_measurements": {"summary": "The valence offsets were compared with published measurements on 103 pairs, whatever face was measured, and the conduction offsets on 40, many of them derived from measured gaps. They were 0.91 and 0.93 eV off (root mean square). Half of the valence offsets were within 0.38 eV, but 19 missed by over 1 eV, and the worst by 3.9 eV. Sorted afterwards, those with a face that is said to be made neutral by a partly filled plane, or with a warning of a field, did no better than predicting no change, and those with a gap of over 6 eV were about 1.2 eV off. The work and the dipole are unchecked. About a fifth of the library was added after this comparison: most of its magnets, ordered alloys and semimetals, every crystal of over 24 atoms, and those with Pr, Nd or a noble gas.", "properties": {"valence offset": {"bar": "missed, with a mean error in a change of 0.92 eV, against a bar of 0.35 and 1.76 for predicting no change", "least_change_taken_as_resolved": "0.95 eV"}, "conduction offset": {"bar": "missed, with a mean error in a change of 0.70 eV, against a bar of 0.35 and 1.42 for predicting no change", "least_change_taken_as_resolved": "0.95 eV"}}}, "known_limit": "Our DFT code often warns that a k-mesh, which is shifted off Γ, lacks the crystal's symmetry. For 107 bulk crystals with that warning, the HSE06 gaps were within 0.1 eV of VASP's. Its effect on the slabs is untested.", "warnings": ["Only those faces of In₄Se₃ that have small cells were tried, so it may have one of lower energy.", "Nothing tests how far the two crystals would react in time, or whether this interface could be grown. Other faces, endings or oxygen contents can give very different values."], "caution": "Some of these results are doubtful; see the notes after them.", "substrate": {"formula": "In4Se3", "space_group": "Pnnm", "lattice_lengths_A": [12.372, 15.444, 4.085], "face": "(010)", "cells_in_the_ending": 1, "outer_planes_before_relaxing": "InSe, In at 1.7 Å, Se at 2.6 Å", "on_the_relaxed_bare_face": "each element's outermost atom lies at a depth of 0.0 Å for Se and 0.4 Å for In", "hse06_gap_eV": 0.62, "r2scan_rvv10_gap_without_spin_orbit_coupling_eV": 0.45, "spin_orbit_coupling_included": true, "bare_ionisation_energy_eV": 4.86, "bare_electron_affinity_eV": 4.24}, "film": {"formula": "ZnAl2Te4", "space_group": "I-4", "lattice_lengths_A": [6.006, 6.006, 11.836], "face": "(100)", "cells_in_the_ending": 1, "outer_planes_before_relaxing": "Te₂, ZnAl₂ at 1.6 Å (the cut goes through a plane of Te₄, and leaves it partly filled, with Te₂)", "on_the_relaxed_bare_face": "each element's outermost atom lies at a depth of 0.0 Å for Te, 1.5 Å for Al and 2.0 Å for Zn", "note": "The lattice lengths are the unstrained crystal's, and the bare levels the strained film's.", "hse06_gap_eV": 2.2, "r2scan_rvv10_gap_without_spin_orbit_coupling_eV": 2.06, "spin_orbit_coupling_included": true, "bare_ionisation_energy_eV": 6.13, "bare_electron_affinity_eV": 3.93}, "fit": "2 cells of ZnAl₂Te₄(100) on 3 of In₄Se₃(010), with [001] along [001], in 151.6 Å² and 210 atoms; the film is strained by +3.5% and +3.0% in the plane and −3.2% along its normal", "values": {"valence_offset_eV": -2.1, "conduction_offset_eV": -0.53, "work_of_separation_J_per_m2": 0.11, "shortest_distance_across_A": 3.16, "interface_dipole_eV": -0.84, "alignment": "staggered (type II), with the lower conduction edge in ZnAl₂Te₄ and the higher valence edge in In₄Se₃"}, "standard_errors": {"valence_offset_eV": 0.2, "conduction_offset_eV": 0.2, "interface_dipole_eV": 0.2}, "definitions": {"valence_offset_eV": "The film's valence edge less the substrate's.", "conduction_offset_eV": "The film's conduction edge less the substrate's.", "work_of_separation_J_per_m2": "The energy to part the interface into two relaxed slabs, with the film still strained.", "shortest_distance_across_A": "The shortest distance between an atom of the substrate and one of the film.", "interface_dipole_eV": "How far joining raises the film's levels against the substrate's, from where a common vacuum level puts them.", "standard_errors": "Rough allowances for tied endings, a field in a slab, charge in r²SCAN's bands or a semimetal's gap on the k-mesh. They aren't statistical, and leave out the method's own error."}, "search": ["the learned potential PET-MAD, with D3's dispersion, relaxed 32 placings, and has a work of separation of 0.18 J/m² for this one", "In₄Se₃ ends, before relaxing and in one cell of its face, in InSe, In at 1.7 Å, Se at 2.6 Å", "ZnAl₂Te₄ ends, before relaxing and in one cell of its face, in Te₂, ZnAl₂ at 1.6 Å (the cut goes through a plane of Te₄, and leaves it partly filled, with Te₂)"], "other_endings": [], "bonding": "shortest distance across 3.16 Å (Te–In, the film's atom first); contacts within 1.17 times their covalent radii and 0.7 Å of both atoms' shortest: Te–In 0.7 per nm² at 3.16 Å", "structure": {"cell_A": [[12.255, 0.0, 0.0], [0.0, 12.372, 0.0], [0.0, 0.0, 60.48]], "symbols": "In Se In Se In In Se Se In In Se In Se In In Se In Se In In Se Se In In Se In Se In In Se In Se In In Se Se In In Se In Se In In Se In Se In In Se Se In In Se In Se In In Se In Se In In Se Se In In Se In Se In In Se In Se In In Se Se In In Se In Se In In Se In Se In In Se Se In In Se In Se In In Se In Se In In Se Se In In Se In Se In In Se In Se In In Se Se In In Se In Se In Te Te Zn Al Al Te Te Te Te Zn Al Al Te Te Te Te Zn Al Al Te Te Te Te Zn Al Al Te Te Te Te Zn Al Al Te Te Te Te Zn Al Al Te Te Te Te Zn Al Al Te Te Te Te Zn Al Al Te Te Te Te Zn Al Al Te Te Te Te Zn Al Al Te Te Te Te Zn Al Al Te Te Te Te Zn Al Al Te Te", "substrate_atoms": 126, "positions_from_the_learned_potential_A": [[12.25, 11.02, 7.73], [12.25, 8.15, 7.36], [2.04, 7.89, 8.99], [2.04, 10.44, 10.03], [2.05, 6.51, 11.4], [12.25, 10.43, 11.86], [2.05, 1.74, 11.89], [0.01, 7.88, 12.65], [2.04, 4.15, 12.94], [0.01, 0.52, 13.18], [0.0, 4.32, 14.69], [2.04, 7.49, 15.05], [2.04, 10.44, 15.05], [0.0, 1.78, 15.65], [0.0, 10.59, 16.72], [2.04, 1.93, 17.32], [2.04, 4.88, 17.33], [0.0, 8.05, 17.69], [0.0, 12.06, 19.08], [2.04, 8.18, 19.44], [0.0, 4.46, 19.72], [2.04, 10.65, 20.38], [0.0, 1.99, 20.65], [2.04, 5.87, 21.02], [2.04, 1.87, 22.41], [0.0, 11.07, 22.77], [0.0, 8.11, 22.78], [2.04, 4.41, 23.37], [2.04, 7.97, 24.45], [0.0, 4.26, 25.04], [0.0, 1.3, 25.05], [2.04, 10.51, 25.41], [2.04, 6.68, 26.91], [0.0, 10.37, 27.18], [2.03, 1.77, 27.4], [0.0, 7.95, 28.18], [2.04, 4.29, 28.35], [0.02, 0.4, 28.68], [12.25, 4.32, 30.1], [12.24, 1.79, 31.1], [2.02, 1.93, 32.76], [2.01, 4.83, 32.6], [4.08, 11.02, 7.73], [4.08, 8.15, 7.36], [6.12, 7.89, 8.99], [6.13, 10.44, 10.03], [6.14, 6.51, 11.4], [4.08, 10.43, 11.86], [6.14, 1.74, 11.89], [4.09, 7.88, 12.65], [6.13, 4.15, 12.94], [4.1, 0.52, 13.18], [4.09, 4.32, 14.69], [6.13, 7.49, 15.05], [6.13, 10.44, 15.05], [4.09, 1.78, 15.65], [4.09, 10.59, 16.72], [6.13, 1.93, 17.32], [6.13, 4.88, 17.33], [4.09, 8.05, 17.69], [4.09, 12.06, 19.08], [6.13, 8.18, 19.44], [4.09, 4.46, 19.72], [6.13, 10.65, 20.38], [4.09, 1.99, 20.65], [6.13, 5.87, 21.02], [6.13, 1.87, 22.41], [4.09, 11.07, 22.77], [4.09, 8.11, 22.78], [6.13, 4.41, 23.37], [6.13, 7.97, 24.45], [4.09, 4.26, 25.04], [4.09, 1.3, 25.05], [6.13, 10.51, 25.41], [6.12, 6.67, 26.91], [4.08, 10.34, 27.16], [6.12, 1.74, 27.46], [4.09, 7.93, 28.19], [6.11, 4.28, 28.4], [4.05, 0.36, 28.65], [4.06, 4.3, 30.15], [3.98, 1.76, 31.04], [6.09, 1.35, 32.51], [7.09, 3.51, 33.92], [8.17, 11.02, 7.73], [8.17, 8.15, 7.36], [10.21, 7.89, 8.99], [10.21, 10.44, 10.03], [10.22, 6.51, 11.4], [8.17, 10.43, 11.86], [10.22, 1.74, 11.89], [8.18, 7.88, 12.65], [10.21, 4.15, 12.94], [8.18, 0.52, 13.18], [8.17, 4.32, 14.69], [10.21, 7.49, 15.05], [10.21, 10.44, 15.05], [8.17, 1.78, 15.65], [8.17, 10.59, 16.72], [10.21, 1.93, 17.32], [10.21, 4.88, 17.33], [8.17, 8.05, 17.69], [8.17, 12.06, 19.08], [10.21, 8.18, 19.44], [8.17, 4.46, 19.72], [10.21, 10.65, 20.38], [8.17, 1.99, 20.65], [10.21, 5.87, 21.02], [10.21, 1.87, 22.41], [8.17, 11.07, 22.77], [8.17, 8.11, 22.78], [10.21, 4.41, 23.37], [10.21, 7.97, 24.45], [8.17, 4.26, 25.04], [8.17, 1.3, 25.05], [10.21, 10.51, 25.41], [10.22, 6.67, 26.91], [8.17, 10.31, 27.14], [10.24, 1.76, 27.4], [8.17, 7.92, 28.19], [10.18, 4.28, 28.36], [8.21, 0.33, 28.59], [8.17, 4.22, 30.14], [8.23, 1.64, 31.0], [10.2, 1.84, 32.72], [9.8, 4.81, 32.78], [10.83, 10.48, 53.12], [1.61, 1.3, 53.02], [9.85, 11.67, 51.13], [2.63, 0.11, 51.06], [0.03, 2.84, 51.64], [4.78, 1.27, 50.14], [7.7, 10.48, 50.11], [1.53, 10.49, 49.88], [10.93, 1.3, 49.88], [3.22, 2.78, 48.54], [9.25, 2.8, 48.55], [6.24, 12.06, 48.54], [10.89, 10.57, 47.18], [1.55, 1.19, 47.16], [7.68, 1.32, 47.02], [4.75, 10.48, 47.01], [9.3, 12.07, 45.65], [3.14, 12.07, 45.64], [0.09, 2.8, 45.64], [4.76, 1.29, 44.28], [7.68, 10.47, 44.26], [1.56, 10.6, 44.11], [10.88, 1.21, 44.1], [3.17, 2.79, 42.74], [9.27, 2.8, 42.74], [6.22, 12.08, 42.73], [10.89, 10.57, 41.37], [1.55, 1.19, 41.35], [7.68, 1.32, 41.21], [4.75, 10.48, 41.2], [9.34, 12.08, 39.88], [3.09, 12.04, 39.86], [0.13, 2.82, 39.85], [4.8, 1.17, 38.53], [7.65, 10.53, 38.5], [1.55, 10.59, 38.25], [10.97, 1.22, 38.27], [3.62, 3.1, 37.32], [8.82, 2.4, 37.51], [6.07, 11.95, 36.8], [7.89, 1.05, 35.58], [4.67, 10.6, 35.2], [10.83, 4.3, 53.12], [1.61, 7.48, 53.02], [9.85, 5.48, 51.13], [2.63, 6.3, 51.06], [0.03, 9.03, 51.64], [4.78, 7.45, 50.14], [7.7, 4.29, 50.11], [1.53, 4.31, 49.88], [10.93, 7.49, 49.88], [3.22, 8.97, 48.54], [9.25, 8.99, 48.55], [6.24, 5.87, 48.54], [10.89, 4.38, 47.18], [1.55, 7.37, 47.16], [7.68, 7.51, 47.02], [4.75, 4.3, 47.01], [9.3, 5.89, 45.65], [3.14, 5.89, 45.64], [0.09, 8.99, 45.64], [4.76, 7.47, 44.28], [7.68, 4.28, 44.26], [1.56, 4.42, 44.11], [10.88, 7.39, 44.1], [3.17, 8.98, 42.74], [9.27, 8.98, 42.74], [6.22, 5.89, 42.73], [10.89, 4.38, 41.37], [1.55, 7.37, 41.35], [7.68, 7.51, 41.21], [4.75, 4.3, 41.2], [9.36, 5.93, 39.88], [3.12, 5.89, 39.85], [0.11, 9.0, 39.83], [4.77, 7.41, 38.46], [7.63, 4.42, 38.51], [1.56, 4.42, 38.26], [10.91, 7.41, 38.21], [3.67, 9.42, 37.19], [8.77, 8.58, 37.3], [6.17, 5.92, 36.78], [7.76, 7.35, 35.32], [4.58, 4.43, 35.33]], "relaxed_positions_A": [[12.25, 11.02, 7.73], [12.25, 8.15, 7.36], [2.04, 7.89, 8.99], [2.04, 10.44, 10.03], [2.05, 6.51, 11.4], [12.25, 10.43, 11.86], [2.05, 1.74, 11.89], [0.01, 7.88, 12.65], [2.04, 4.15, 12.94], [0.01, 0.52, 13.18], [0.0, 4.32, 14.69], [2.04, 7.49, 15.05], [2.04, 10.44, 15.05], [0.0, 1.78, 15.65], [0.0, 10.59, 16.72], [2.04, 1.93, 17.32], [2.04, 4.88, 17.33], [0.0, 8.05, 17.69], [0.0, 12.06, 19.08], [2.04, 8.18, 19.44], [0.0, 4.46, 19.72], [2.04, 10.65, 20.38], [0.0, 1.99, 20.65], [2.04, 5.87, 21.02], [2.04, 1.87, 22.41], [0.0, 11.07, 22.77], [0.0, 8.11, 22.78], [2.04, 4.41, 23.37], [2.04, 7.97, 24.45], [0.0, 4.26, 25.04], [0.0, 1.3, 25.05], [2.04, 10.51, 25.41], [2.04, 6.72, 26.93], [0.0, 10.35, 27.16], [2.02, 1.79, 27.42], [-0.0, 7.97, 28.24], [2.06, 4.31, 28.34], [0.01, 0.37, 28.67], [12.24, 4.31, 30.12], [12.27, 1.76, 31.09], [2.02, 2.0, 32.79], [1.96, 4.88, 32.41], [4.08, 11.02, 7.73], [4.08, 8.15, 7.36], [6.12, 7.89, 8.99], [6.13, 10.44, 10.03], [6.14, 6.51, 11.4], [4.08, 10.43, 11.86], [6.14, 1.74, 11.89], [4.09, 7.88, 12.65], [6.13, 4.15, 12.94], [4.1, 0.52, 13.18], [4.09, 4.32, 14.69], [6.13, 7.49, 15.05], [6.13, 10.44, 15.05], [4.09, 1.78, 15.65], [4.09, 10.59, 16.72], [6.13, 1.93, 17.32], [6.13, 4.88, 17.33], [4.09, 8.05, 17.69], [4.09, 12.06, 19.08], [6.13, 8.18, 19.44], [4.09, 4.46, 19.72], [6.13, 10.65, 20.38], [4.09, 1.99, 20.65], [6.13, 5.87, 21.02], [6.13, 1.87, 22.41], [4.09, 11.07, 22.77], [4.09, 8.11, 22.78], [6.13, 4.41, 23.37], [6.13, 7.97, 24.45], [4.09, 4.26, 25.04], [4.09, 1.3, 25.05], [6.13, 10.51, 25.41], [6.12, 6.72, 26.94], [4.08, 10.34, 27.15], [6.11, 1.77, 27.5], [4.08, 7.97, 28.24], [6.11, 4.31, 28.39], [4.03, 0.36, 28.65], [4.06, 4.33, 30.2], [3.96, 1.77, 31.03], [6.09, 1.38, 32.53], [7.15, 3.66, 33.63], [8.17, 11.02, 7.73], [8.17, 8.15, 7.36], [10.21, 7.89, 8.99], [10.21, 10.44, 10.03], [10.22, 6.51, 11.4], [8.17, 10.43, 11.86], [10.22, 1.74, 11.89], [8.18, 7.88, 12.65], [10.21, 4.15, 12.94], [8.18, 0.52, 13.18], [8.17, 4.32, 14.69], [10.21, 7.49, 15.05], [10.21, 10.44, 15.05], [8.17, 1.78, 15.65], [8.17, 10.59, 16.72], [10.21, 1.93, 17.32], [10.21, 4.88, 17.33], [8.17, 8.05, 17.69], [8.17, 12.06, 19.08], [10.21, 8.18, 19.44], [8.17, 4.46, 19.72], [10.21, 10.65, 20.38], [8.17, 1.99, 20.65], [10.21, 5.87, 21.02], [10.21, 1.87, 22.41], [8.17, 11.07, 22.77], [8.17, 8.11, 22.78], [10.21, 4.41, 23.37], [10.21, 7.97, 24.45], [8.17, 4.26, 25.04], [8.17, 1.3, 25.05], [10.21, 10.51, 25.41], [10.22, 6.71, 26.93], [8.17, 10.3, 27.13], [10.24, 1.77, 27.42], [8.17, 7.95, 28.24], [10.16, 4.29, 28.34], [8.2, 0.32, 28.55], [8.16, 4.22, 30.19], [8.24, 1.6, 30.97], [10.19, 1.89, 32.72], [10.02, 4.8, 32.53], [10.83, 10.49, 53.14], [1.61, 1.3, 53.04], [9.85, 11.67, 51.15], [2.63, 0.11, 51.08], [0.03, 2.84, 51.65], [4.78, 1.27, 50.16], [7.7, 10.48, 50.13], [1.53, 10.49, 49.9], [10.93, 1.3, 49.9], [3.22, 2.78, 48.55], [9.24, 2.8, 48.57], [6.24, 12.06, 48.56], [10.89, 10.57, 47.2], [1.55, 1.19, 47.18], [7.68, 1.32, 47.04], [4.75, 10.49, 47.03], [9.3, 12.07, 45.66], [3.14, 12.08, 45.66], [0.09, 2.8, 45.65], [4.76, 1.29, 44.29], [7.68, 10.47, 44.27], [1.56, 10.6, 44.13], [10.88, 1.21, 44.12], [3.17, 2.8, 42.76], [9.27, 2.8, 42.75], [6.22, 12.08, 42.75], [10.89, 10.57, 41.39], [1.55, 1.19, 41.37], [7.68, 1.32, 41.22], [4.75, 10.49, 41.21], [9.36, 12.09, 39.86], [3.09, 12.06, 39.84], [0.13, 2.82, 39.86], [4.79, 1.18, 38.52], [7.65, 10.57, 38.51], [1.56, 10.57, 38.27], [10.96, 1.23, 38.28], [3.65, 3.11, 37.25], [8.78, 2.38, 37.47], [6.1, 12.01, 36.76], [7.88, 1.09, 35.52], [4.66, 10.61, 35.22], [10.83, 4.3, 53.14], [1.61, 7.49, 53.04], [9.85, 5.48, 51.15], [2.63, 6.3, 51.08], [0.03, 9.03, 51.65], [4.78, 7.46, 50.16], [7.7, 4.29, 50.13], [1.53, 4.31, 49.9], [10.93, 7.49, 49.9], [3.22, 8.97, 48.55], [9.24, 8.99, 48.57], [6.24, 5.88, 48.56], [10.89, 4.38, 47.2], [1.55, 7.37, 47.18], [7.68, 7.51, 47.04], [4.75, 4.3, 47.03], [9.3, 5.89, 45.66], [3.14, 5.89, 45.66], [0.09, 8.99, 45.65], [4.76, 7.47, 44.29], [7.68, 4.28, 44.27], [1.56, 4.42, 44.13], [10.88, 7.39, 44.12], [3.17, 8.98, 42.76], [9.27, 8.98, 42.75], [6.22, 5.89, 42.75], [10.89, 4.38, 41.39], [1.55, 7.37, 41.37], [7.68, 7.51, 41.22], [4.75, 4.3, 41.21], [9.36, 5.92, 39.86], [3.11, 5.88, 39.84], [0.11, 9.0, 39.83], [4.78, 7.39, 38.49], [7.65, 4.43, 38.5], [1.55, 4.4, 38.27], [10.9, 7.43, 38.23], [3.71, 9.39, 37.2], [8.73, 8.58, 37.32], [6.15, 5.88, 36.74], [7.76, 7.37, 35.34], [4.58, 4.44, 35.29]], "largest_force_eV_per_A": 0.041}, "notes_on_the_results": {"warnings": ["ZnAl₂Te₄'s bare levels, and so the dipole, are those of its partly filled plane, and may be far from a real surface's. So may the line-up, where the crystals hardly bond.", "In r²SCAN's narrower gaps the two crystals' bands overlap, so charge that passes between them may make the offsets too small.", "The joined cell has rearranged, moving an atom of In in In₄Se₃ by 1.8 Å, and another search could end elsewhere."]}, "run_times": ["structure search with the learned potential PET-MAD and D3 (210 atoms): 498 s on 16 vCPUs (AMD EPYC).", "r²SCAN+rVV10 potentials and edges of a bulk crystal in our DFT code, 2 runs (7 to 28 atoms): 11 s each on 16 vCPUs (AMD EPYC, Intel Xeon).", "HSE06 band edges of a bulk crystal in our DFT code (28 atoms): 13 s on 60 vCPUs (AMD EPYC).", "HSE06 band edges of a bulk crystal in our DFT code (7 atoms): 9 s on 16 vCPUs (AMD EPYC).", "r²SCAN+rVV10 relaxation of a slab in our DFT code, 3 runs (84 to 210 atoms): 165 to 1,652 s each on 16 vCPUs (Intel Xeon).", "r²SCAN+rVV10 single point of a slab in our DFT code, 3 runs (84 to 210 atoms): 88 to 502 s each on 16 vCPUs (Intel Xeon)."]}